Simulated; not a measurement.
{"formula": "Cs3SnPS7", "space_group": "P-1", "property": "orbital make-up of the electronic states", "method": {"name": "r²SCAN+rVV10, with Löwdin's projections of the states", "program": "our DFT code", "known_error": "In our tests on 61 crystals, our DFT code and VASP agreed within 0.05 eV on a centre and 1 point on a share nine times in ten, but another choice of orbitals often changes a share by 10 to 60% of itself, and typically moves a centre by 0.1 eV, or by 0.3 for an early metal's d and 0.7 for a metal's p."}, "notes": ["Our DFT code projects the states on free atoms' orbitals, made orthogonal by Löwdin's method, and our own script averages over energy, so counts and shares are approximate.", "A shell's centre is the mean energy of the middle 80% of its filled states, over all its element's atoms, and its marks are the means around their 10% and 90% points. Its count includes its share of the bonds, so a formally empty shell has one too.", "Energies are from the valence-band top, and states are counted down to −17 eV. A shell may have gaps between its marks, so its centre is a mean and needn't be a level. Weight in a distant band can pull a mark far out, and the centre too.", "The shares of the highest filled and the lowest empty state are means over any states that are degenerate with them. Those within 0.3 eV can differ, since a flatter band nearby can outweigh that state.", "The rest of the states lies in shells that aren't named, such as most elements' outer s, or in no orbital, as between the atoms. Most metals' empty p shells aren't projected on, so their neighbours' counts and shares take in part of that weight.", "The empty d shell of Cs isn't projected on, so the other atoms' shares take in part of that weight.", "These states are calculated without spin–orbit coupling, which would split Cs 5p and Sn 5p.", "The remaining notes are on the crystal's structure and ground state.", "The gap in r²SCAN+rVV10 is typically 20 to 30% too narrow, by our tests."], "values": {"filled_shells": {"Cs 5p": {"electrons_per_atom": 6.0, "centre_eV": -7.38, "lower_mark_eV": -7.6, "upper_mark_eV": -7.0}, "Sn 5s": {"electrons_per_atom": 1.2, "centre_eV": -7.75, "lower_mark_eV": -13.0, "upper_mark_eV": -4.5}, "Sn 5p": {"electrons_per_atom": 2.0, "centre_eV": null, "lower_mark_eV": null, "upper_mark_eV": -1.6}, "P 3p": {"electrons_per_atom": 2.8, "centre_eV": null, "lower_mark_eV": null, "upper_mark_eV": -3.3}, "S 3p": {"electrons_per_atom": 4.7, "centre_eV": -1.92, "lower_mark_eV": -5.7, "upper_mark_eV": -0.3}}, "shares_within_0.3_eV_of_the_valence_band_top_percent": {"S 3p": 97, "the rest": 3}, "shares_within_0.3_eV_of_the_conduction_band_bottom_percent": {"S 3p": 52, "Sn 5s": 30, "Sn 5p": 4, "P 3p": 1, "the rest": 14}, "shares_of_the_highest_filled_state_percent": {"S 3p": 97, "the rest": 2}, "shares_of_the_lowest_empty_state_percent": {"S 3p": 53, "Sn 5s": 30, "Sn 5p": 3, "P 3p": 1, "the rest": 13}}, "structure": {"cell": {"a": 7.223, "b": 9.333, "c": 11.959, "alpha": 79.04, "beta": 87.58, "gamma": 69.88}, "sites": [["Cs", "2i", 0.0527, 0.462, 0.3012], ["Cs", "2i", 0.3341, 0.8841, 0.0983], ["Cs", "2i", 0.3647, 0.8106, 0.4739], ["Sn", "2i", 0.4136, 0.5911, 0.8622], ["P", "2i", 0.2149, 0.0563, 0.7216], ["S", "2i", 0.0279, 0.9207, 0.7128], ["S", "2i", 0.072, 0.776, 0.8689], ["S", "2i", 0.1453, 0.1897, 0.565], ["S", "2i", 0.1422, 0.1664, 0.8526], ["S", "2i", 0.3146, 0.4149, 0.0229], ["S", "2i", 0.4763, 0.4825, 0.6987], ["S", "2i", 0.49, 0.8941, 0.7403]], "relaxed_in": "r²SCAN+rVV10", "starting_structure": "a guess, made by putting other elements into another crystal's structure, and relaxing or resizing it with learned potentials"}, "ground_state": {"method": "r²SCAN+rVV10", "program": "our DFT code", "energy_above_hull_meV_per_atom": 0, "magnetic_order": "none"}, "notes_on_the_results": {"notes": ["Part of Sn 5p lies far down, among the s bands, which pull its lower mark down to −12.1 eV, and can pull its centre too, which comes out at −5.26 eV, so neither is given as a value.", "Part of P 3p lies far down, among the s bands, which pull its lower mark down to −12.4 eV, and can pull its centre too, which comes out at −7.25 eV, so neither is given as a value.", "The highest energy at which Cs 5p holds most of the states is −6.95 eV, and the next band begins 0.20 eV above that."]}, "run_times": {"this_property": ["Our DFT code, r²SCAN+rVV10 single point with density of states (24 atoms, 36 k-points, 280-point k-mesh for the density of states): 86 s on 16 vCPUs (AMD EPYC)."]}}